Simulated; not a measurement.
{"property": "how strain changes a point defect's energies", "host": "zinc-blende GaAs", "formula": "GaAs", "defect": "C on a site of As paired with Te on a site of As", "symbol": "C_As–Te_As", "method": "Plane-wave PAW DFT, in a supercell of 256 sites with one k-point away from Γ, Gaussian smearing of 0.01 eV and no symmetry, at 0 K and without vibrations, dispersion or spin–orbit coupling. Each charge starts from its own lowest site, structure and spin, which a search of many sites, rebonded shapes and random moves had found in r²SCAN and HSE06, without strain and with an older build. HSE06 relaxed the atoms to 0.005 eV/Å without strain, and to 0.01 at each strain of the series. DD-r²SCAN and r²SCAN each moved the atoms again, without strain. Each method has its own lattice and elastic constants, and its cutoff's middle is 390 eV in HSE06, 450 eV in DD-r²SCAN and 450 eV in r²SCAN. DD-r²SCAN is a dielectric-dependent global hybrid on r²SCAN, whose 8.6% of exact exchange is the inverse of r²SCAN's optical permittivity. G₀W₀ gives only the slope of the host's gap, on r²SCAN's orbitals and lattice and among 6×6×6 k-points, and warned that its gap or screening isn't converged. Each relaxed cell was searched for lower electronic states. A strained one starts from the unstrained structure and magnetic order, so another form may come lower under strain. Dipoles come from the stress less the perfect supercell's, averaged over the defect's own symmetry.", "known_error": "Against measurements, and as a share of their mean size, HSE06 missed the volumes of 12 dopants in Si, Ge, GaAs and diamond by 20% on average, the pressure shifts of 16 levels in Si, Ge, GaAs and InP by 19%, and the traceless dipoles of 6 defects in Si and diamond by 26%, with every clear sign right. Most of those levels' shifts are largely the band's own. No other host was checked, and so no oxide or nitride.", "definitions": "Strain and stress are positive in tension. The conventional cell's a lies along x and its b in the plane of x and y, and tensors are listed as xx, yy, zz, yz, xz and xy. The elastic dipole is minus the formation energy's slope in the strain, with the atoms' chemical potentials fixed. The relaxation volume is that energy's slope in the pressure, where 1 Å³ is 6.24 meV/GPa. It's the crystal's change of volume at a fixed number of sites. An atom's listed neighbours are only its nearest, and may leave out bonds that are over about a tenth longer. Under biaxial strain the crystal is a film on the named plane with a free face, and under uniaxial stress a bar along the named direction with free sides, both by linear elasticity. Slopes are for the printed orientation under each equivalent plane or direction. The series takes at each sign the one that lowers the energy most, as if the defect could turn.", "notes": [], "host_crystal": {"space_group": "F-43m", "a_b_c_Å": {"HSE06": [5.684, 5.684, 5.684], "DD-r²SCAN": [5.658, 5.658, 5.658], "r²SCAN": [5.668, 5.668, 5.668]}, "volume_per_atom_Å3": {"HSE06": 22.95, "DD-r²SCAN": 22.64, "r²SCAN": 22.76}, "bulk_modulus_GPa": {"HSE06": 72, "DD-r²SCAN": 75, "r²SCAN": 72}, "elastic_constants_in_HSE06_GPa": {"C11": 117, "C12": 50, "C44": 60}, "band_gap_eV": {"HSE06": 1.28, "DD-r²SCAN": 1.4, "r²SCAN": 0.96}, "gap_under_pressure_meV_per_GPa": {"HSE06": 117.0, "DD-r²SCAN": 113.9, "r²SCAN": 110.7, "G₀W₀": 123.9}}, "states": [{"charge": 0, "net_spin_μB": 0, "structure_in_HSE06": {"point_group_within_0.04_Å": "m", "in_words": "One C has 4 Ga at 2.02 to 2.05 Å, and lies on a site of As, which in the perfect crystal has 4 neighbours at a mean 2.46 Å. One Te has 4 Ga at 2.67 to 2.77 Å, and lies on a site of As, which in the perfect crystal has 4 neighbours at a mean 2.46 Å. The host's other largest moves are Ga by 0.53 Å, Ga by 0.42 Å, Ga by 0.42 Å and Ga by 0.36 Å.", "nearest_atoms_Å": ["C -1.41 -1.41 -0.01", "Te 1.41 1.41 0.01", "Ga -0.32 -0.32 1.30", "Ga -0.21 -2.58 -1.18", "Ga -2.58 -0.21 -1.18", "Ga -2.60 -2.60 1.17", "Ga 2.99 -0.08 -1.56", "Ga -0.08 2.99 -1.56", "Ga 2.99 2.99 1.52"]}, "Bader_charges_and_volumes_in_HSE06": "C -1.48 e and 17.3 Å³; Te -0.63 e and 37.1 Å³; the perfect host's As -0.82 e and 29.4 Å³; the perfect host's Ga +0.82 e and 16.5 Å³", "elastic_dipole_eV": {"HSE06": [-6.8, -6.8, -7.5, -0.1, -0.1, 0.7], "DD-r²SCAN": [-6.6, -6.6, -7.3, -0.1, -0.1, 0.7], "r²SCAN": [-6.4, -6.4, -7.0, -0.1, -0.1, 0.7]}, "relaxation_volume_Å3": {"HSE06": -15.7, "DD-r²SCAN": -14.6, "r²SCAN": -14.6}, "slopes_of_the_formation_energy": {"meV_per_%_of_biaxial_strain": {"(0 0 1)": {"HSE06": 73, "DD-r²SCAN": 70, "r²SCAN": 68}, "(0 1 0), (1 0 0)": {"HSE06": 85, "DD-r²SCAN": 82, "r²SCAN": 80}}, "meV_per_%_of_strain_under_uniaxial_stress": {"[1 1 0]": {"HSE06": 28, "DD-r²SCAN": 27, "r²SCAN": 26}, "[1 -1 0], [0 1 1], [1 0 1]": {"HSE06": 43, "DD-r²SCAN": 42, "r²SCAN": 40}, "[1 0 -1], [0 1 -1]": {"HSE06": 41, "DD-r²SCAN": 39, "r²SCAN": 38}}}}], "agreement_of_the_methods": "Each of the defect's volumes and slopes has 3 methods. Of the 6 that aren't close to zero, they agree on every sign, and their range is a median 7% of the largest size.", "series_in_HSE06": {"hydrostatic_pressure": {"volume_change_%": [-1.5, 0.0, 1.5], "pressure_GPa": [1.12, 0.0, -1.04], "band_gap_eV": [1.413, 1.285, 1.158], "charge_0": {"change_in_formation_energy_meV": [-108, 0, 103], "mean_distance_from_C_to_its_4_nearest_Ga_Å": [2.032, 2.042, 2.051], "mean_distance_from_Te_to_its_4_nearest_Ga_Å": [2.69, 2.704, 2.718]}}, "biaxial_strain_on_(0 0 1)_unless_another_is_named": {"strain_%": [-2.0, -1.0, 0.0, 1.0, 2.0], "stress_GPa": [-2.67, -1.29, 0.0, 1.2, 2.32], "volume_change_per_unit_strain": 1.15, "band_gap_eV": [1.392, 1.342, 1.285, 1.114, 0.947], "charge_0": {"plane": ["(0 1 0)", "(0 1 0)", null, "(0 0 1)", "(0 0 1)"], "change_in_formation_energy_meV": [-179, -88, 0, 71, 137], "mean_distance_from_C_to_its_4_nearest_Ga_Å": [2.027, 2.034, 2.042, 2.049, 2.055], "mean_distance_from_Te_to_its_4_nearest_Ga_Å": [2.684, 2.694, 2.704, 2.717, 2.729]}}, "uniaxial_stress_along_[1 1 0]_unless_another_is_named": {"strain_%": [-1.0, 0.0, 1.0], "stress_GPa": [-1.25, 0.0, 1.19], "volume_change_per_unit_strain": 0.56, "band_gap_eV": [1.27, 1.285, 1.2], "charge_0": {"direction": ["[1 -1 0]", null, "[1 1 0]"], "change_in_formation_energy_meV": [-44, 0, 27], "mean_distance_from_C_to_its_4_nearest_Ga_Å": [2.038, 2.042, 2.045], "mean_distance_from_Te_to_its_4_nearest_Ga_Å": [2.7, 2.704, 2.712]}}}, "run_times": ["HSE06 relaxation and search for lower states of the perfect supercell, in the DFT code (256 atoms): 90 s on one H200.", "HSE06 relaxation and search for lower states, in the DFT code (256 atoms): 104 s on one H100.", "HSE06 relaxations and searches for lower states under strain of the perfect supercell, in the DFT code, 5 runs (256 atoms): 169 to 315 s each on one H200.", "HSE06 relaxations and searches for lower states under strain, in the DFT code (256 atoms): 758 s on one H100.", "DD-r²SCAN relaxation and search for lower states of the perfect supercell, in the DFT code (256 atoms): 122 s on one H200.", "DD-r²SCAN relaxation and search for lower states, in the DFT code (256 atoms): 141 s on one H100.", "r²SCAN relaxation and search for lower states of the perfect supercell, in the DFT code (256 atoms): 281 s on 32 vCPUs (AMD EPYC).", "r²SCAN relaxation and search for lower states, in the DFT code (256 atoms): 460 s on 32 vCPUs (Intel Xeon 6975P-C)."]}